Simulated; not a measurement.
{"formula": "Sr4HfZr3O12", "space_group": "P-1", "property": "orbital make-up of the electronic states", "method": {"name": "r²SCAN, with Löwdin's projections of the states", "program": "our DFT code", "known_error": "In our tests on 61 crystals, our DFT code and VASP agreed within 0.05 eV on a centre and 1 point on a share nine times in ten, but another choice of orbitals often changes a share by 10 to 60% of itself, and typically moves a centre by 0.1 eV, or by 0.3 for an early metal's d and 0.7 for a metal's p."}, "notes": ["Our DFT code projects the states on free atoms' orbitals, made orthogonal by Löwdin's method, and our own script averages over energy, so counts and shares are approximate.", "A shell's centre is the mean energy of the middle 80% of its filled states, over all its element's atoms, and its marks are the means around their 10% and 90% points. Its count includes its share of the bonds, so a formally empty shell has one too.", "What a shell has below the lowest energy that is counted, as in the 2s bands of N, O and F, is left out, so its count can be short.", "Energies are from the valence-band top, and states are counted down to −12 eV. A shell may have gaps between its marks, so its centre is a mean and needn't be a level. Weight in a distant band can pull a mark far out, and the centre too.", "The shares of the highest filled and the lowest empty state are means over any states that are degenerate with them. Those within 0.3 eV can differ, since a flatter band nearby can outweigh that state.", "The rest of the states lies in shells that aren't named, such as most elements' outer s, or in no orbital, as between the atoms. Most metals' empty p shells aren't projected on, so their neighbours' counts and shares take in part of that weight.", "The empty d shell of Sr is projected on for the shares, and not for the counts.", "The d shell of Sr is wide enough to take in part of the neighbours' states, so its weight in the filled states can be too high.", "These states are calculated without spin–orbit coupling, which would split Hf 5d.", "The remaining notes are on the crystal's structure and ground state.", "The gap in r²SCAN is typically 20 to 30% too narrow, by our tests."], "structure": {"cell": {"a": 5.787, "b": 5.829, "c": 8.198, "alpha": 89.99, "beta": 89.99, "gamma": 90}, "sites": [["Sr", "2i", 0.0065, 0.5296, 0.7507], ["Sr", "2i", 0.4936, 0.0294, 0.7507], ["Hf", "1a", 0, 0, 0], ["Zr", "1b", 0, 0, 0.5], ["Zr", "1e", 0.5, 0.5, 0], ["Zr", "1h", 0.5, 0.5, 0.5], ["O", "2i", 0.0727, 0.0174, 0.2489], ["O", "2i", 0.2135, 0.2862, 0.5385], ["O", "2i", 0.2158, 0.2821, 0.9617], ["O", "2i", 0.2821, 0.784, 0.9615], ["O", "2i", 0.2864, 0.7863, 0.5389], ["O", "2i", 0.4265, 0.5181, 0.2498]], "relaxed_in": "r²SCAN", "starting_structure": "a guess, made by putting other elements into another crystal's structure, and relaxing or resizing it with learned potentials"}, "values": {"filled_shells": {"Hf 5d": {"electrons_per_atom": 1.8, "centre_eV": -2.57, "lower_mark_eV": -3.4, "upper_mark_eV": -1.4}, "Zr 4d": {"electrons_per_atom": 1.8, "centre_eV": -2.58, "lower_mark_eV": -3.5, "upper_mark_eV": -1.3}, "O 2p": {"electrons_per_atom": 5.1, "centre_eV": -1.52, "lower_mark_eV": -3.2, "upper_mark_eV": -0.3}}, "shares_within_0.3_eV_of_the_valence_band_top_percent": {"O 2p": 95, "Sr 4d": 2, "the rest": 2}, "shares_within_0.3_eV_of_the_conduction_band_bottom_percent": {"Zr 4d": 77, "Hf 5d": 11, "Sr 4d": 7, "O 2p": 4, "the rest": 1}, "shares_of_the_highest_filled_state_percent": {"O 2p": 96, "Sr 4d": 1, "the rest": 3}, "shares_of_the_lowest_empty_state_percent": {"Zr 4d": 80, "Hf 5d": 10, "Sr 4d": 7, "O 2p": 3, "the rest": 1}}, "ground_state": {"method": "r²SCAN", "program": "our DFT code", "energy_above_hull_meV_per_atom": 0, "magnetic_order": "none"}, "run_times": {"this_property": ["Our DFT code, r²SCAN single point with density of states, 2 runs (20 atoms, 75 k-points, 700-point k-mesh for the density of states): 69 to 85 s each on 16 vCPUs (AMD EPYC).", "Of these, the runs added for the analysis of the shells (methods run: r²SCAN) used 23 vCPU-minutes.", "Of these, the runs added for the analysis of the band edges (methods run: r²SCAN) used 18 vCPU-minutes.", "A calculation may also rest on runs that weren't added for it."]}}